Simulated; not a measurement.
{"material": "P-62m Pd₂Si(0001) on R-3m Bi₂Te₂Se(0001)", "family": "metals on semiconductors and insulators", "design": {"substrate": "Bi2Te2Se", "film": "Pd2Si", "fit": 1}, "method": "One abrupt interface between two stoichiometric slabs in vacuum, at 0 K, with the film strained to the substrate. Indices are on the axes of each space group's standard setting. Each crystal was relaxed beforehand in r²SCAN+rVV10 in VASP. The learned potential PET-MAD ranked its faces and endings, and with D3 chose the arrangement, and but for magnetic metals and some other magnets set the film's thinning and inner displacements and each slab's far face, which DFT holds as they are. r²SCAN+rVV10 in our DFT code (PAW, 480 eV, dipole correction) relaxed up to 6 Å on each side of the interface, and the same atoms of each slab alone, for up to three pairs of endings. The values are those of the pair with the highest work of separation less the cost of its two cuts, which is the potential's less what the bare slabs gain in DFT. Band edges are those of the unstrained bulk crystals in HSE06, plus any spin–orbit shift, lined up by the atoms' potentials in each slab's middle, and followed to the interface along any field there. The spin–orbit shifts of Bi₂Te₂Se are HSE06's own, on that build. They're how far the whole zone's edges move, against the mean potential, when the coupling is turned on.", "check_against_measurements": {"summary": "The barriers were compared with published measurements on 249 pairs, whatever face was measured and with a pair's two barriers related by its measured gap, and were 0.45 eV off for electrons and 0.53 for holes (root mean square), with the largest misses on wide gaps. Their differences between two substrates under one metal beat predicting none, though for electrons only narrowly without the gaps of over 5 eV, but those between two metals on one substrate didn't: they were 0.44 eV off against 0.38, though 70% of those measured at 0.2 eV or more had the right sign. The works were compared with those of 62 pairs, mostly from liquid drops on ceramics or glass and then raised by 28% (the median by which the solid metals' calculated surface energies exceed their liquids' measured surface tensions), and were 0.76 J/m² too high on average, most of all on nitrides, SiC and diamond, and their differences were worse than predicting none (1.04 against 0.54 J/m²). The dipole is unchecked. Where two metals' barriers were calculated to differ by 0.65 eV or more, the measured difference was typically a third of that, so a ranking of metals is the calculation's, and may not hold in real contacts. The 25 electron barriers that were calculated at 0.6 eV or less, with 1.5 eV or more for holes, were 0.5 eV too low on average. About a fifth of the library was added after this comparison: most of its magnets, ordered alloys and semimetals, every crystal of over 24 atoms, and those with Pr, Nd or a noble gas. Eleven electron barriers with those metals, seven of them Cr's, were then 0.77 eV off, or 0.43 without Cr on BN, which was 2.2 eV too low. Three more were stopped unfinished.", "properties": {"electron barrier": {"bar": "missed, with an error in a change of substrate of 0.63 eV, against a bar of 0.40 and 1.31 for predicting no change", "least_change_taken_as_resolved": "0.65 eV"}, "hole barrier": {"bar": "missed, with an error in a change of substrate of 0.80 eV, against a bar of 0.40 and 1.71 for predicting no change", "least_change_taken_as_resolved": "0.8 eV"}}, "failed": {"a barrier's change between two metals on one substrate": "an error of 0.44 eV, against a bar of 0.40 and 0.38 for predicting no change", "work of separation": "an error in a change of 1.04 J/m², against a bar of 0.45 and 0.54 for predicting no change"}}, "known_limit": "Against measurements of liquid metals on crystals with a gap, this method's works of separation did worse than predicting no change. They are those of ideal, clean faces, and can be many times the measured ones, above all on diamond, SiC and nitrides. Our DFT code often warns that a k-mesh, which is shifted off Γ, lacks the crystal's symmetry. For 107 bulk crystals with that warning, the HSE06 gaps were within 0.1 eV of VASP's. Its effect on the slabs is untested.", "warnings": ["Nothing tests how far the two crystals would react in time, or whether this interface could be grown. Other faces, endings or oxygen contents can give very different values."], "caution": "Some of these results are doubtful; see the notes after them.", "substrate": {"formula": "Bi2Te2Se", "space_group": "R-3m", "lattice_lengths_A": [4.306, 4.306, 30.945], "face": "(0001)", "cells_in_the_ending": 1, "outer_planes_before_relaxing": "Te, Bi at 1.8 Å", "on_the_relaxed_bare_face": "each element's outermost atom lies at a depth of 0.0 Å for Te, 1.8 Å for Bi and 3.6 Å for Se", "hse06_gap_eV": 0.24, "r2scan_rvv10_gap_without_spin_orbit_coupling_eV": 0.54, "spin_orbit_coupling_included": true, "bare_ionisation_energy_eV": 5.41, "bare_electron_affinity_eV": 5.17}, "film": {"formula": "Pd2Si", "space_group": "P-62m", "lattice_lengths_A": [6.466, 6.466, 3.492], "face": "(0001)", "cells_in_the_ending": 1, "outer_planes_before_relaxing": "Pd₃Si, Pd₃Si₂ at 1.7 Å", "on_the_relaxed_bare_face": "each element's outermost atom lies at a depth of 0.0 Å for Si and 0.1 Å for Pd", "note": "The lattice lengths are the unstrained crystal's, and the bare levels the strained film's.", "bare_work_function_eV": 4.69}, "fit": "3 cells of Pd₂Si(0001) on 7 of Bi₂Te₂Se(0001), with [01-10] along [41-50], in 112.4 Å² and 213 atoms; the film is strained by +1.7% and +1.7% in the plane and −3.1% along its normal", "values": {"electron_barrier_eV": null, "hole_barrier_eV": null, "work_of_separation_J_per_m2": 0.87, "shortest_distance_across_A": 2.72, "interface_dipole_eV": null}, "standard_errors": {"electron_barrier_eV": null, "hole_barrier_eV": null, "interface_dipole_eV": null}, "definitions": {"electron_barrier_eV": "The substrate's conduction edge less the Fermi level.", "hole_barrier_eV": "The Fermi level less the substrate's valence edge.", "work_of_separation_J_per_m2": "The energy to part the interface into two relaxed slabs, with the film still strained.", "shortest_distance_across_A": "The shortest distance between an atom of the substrate and one of the film.", "interface_dipole_eV": "How far joining raises the film's levels against the substrate's, from where a common vacuum level puts them.", "standard_errors": "Rough allowances for tied endings, a field in a slab, charge in r²SCAN's bands or a semimetal's gap on the k-mesh. They aren't statistical, and leave out the method's own error."}, "search": ["the learned potential PET-MAD, with D3's dispersion, relaxed 32 placings of 2 pairs of endings, and has a work of separation of 1.07 J/m² for this one", "Bi₂Te₂Se ends, before relaxing and in one cell of its face, in Te, Bi at 1.8 Å", "Pd₂Si ends, before relaxing and in one cell of its face, in Pd₃Si, Pd₃Si₂ at 1.7 Å"], "other_endings": null, "bonding": "shortest distance across 2.72 Å (Pd–Te, the film's atom first); contacts within 1.17 times their covalent radii and 0.7 Å of both atoms' shortest: Pd–Te 10.7 per nm² at 2.72–3.22 Å", "structure": {"cell_A": [[-2.153, 11.188, 0.0], [-8.613, -7.459, 0.0], [0.0, 0.0, 56.0]], "symbols": "Te Bi Se Bi Te Te Bi Se Bi Te Te Bi Se Bi Te Te Bi Se Bi Te Te Bi Se Bi Te Te Bi Se Bi Te Te Bi Se Bi Te Te Bi Se Bi Te Te Bi Se Bi Te Te Bi Se Bi Te Te Bi Se Bi Te Te Bi Se Bi Te Te Bi Se Bi Te Te Bi Se Bi Te Te Bi Se Bi Te Te Bi Se Bi Te Te Bi Se Bi Te Te Bi Se Bi Te Te Bi Se Bi Te Te Bi Se Bi Te Te Bi Se Bi Te Pd Pd Pd Si Si Pd Pd Pd Si Pd Pd Pd Si Si Pd Pd Pd Si Pd Pd Pd Si Si Pd Pd Pd Si Pd Pd Pd Si Si Pd Pd Pd Si Pd Pd Pd Si Si Pd Pd Pd Si Pd Pd Pd Si Si Pd Pd Pd Si Pd Pd Pd Si Si Pd Pd Pd Si Pd Pd Pd Si Si Pd Pd Pd Si Pd Pd Pd Si Si Pd Pd Pd Si Pd Pd Pd Si Si Pd Pd Pd Si Pd Pd Pd Si Si Pd Pd Pd Si Pd Pd Pd Si Si Pd Pd Pd Si", "substrate_atoms": 105, "positions_from_the_learned_potential_A": [[-6.45, -3.72, 7.06], [-4.3, -2.48, 8.82], [-6.45, -1.24, 10.67], [-4.31, 7.46, 12.51], [-4.31, -2.49, 14.27], [-6.46, -1.24, 17.37], [-4.31, 7.46, 19.13], [-4.31, -2.49, 20.98], [-6.46, -1.24, 22.82], [-4.31, -0.0, 24.58], [-4.31, -2.49, 27.69], [-6.46, -1.24, 29.44], [-6.58, -3.72, 31.36], [-4.34, -2.54, 33.02], [-6.44, -1.18, 34.81], [-8.6, 0.0, 7.06], [-6.45, 1.25, 8.82], [-8.61, 2.49, 10.67], [-4.31, 0.0, 12.51], [-6.46, 1.24, 14.27], [-8.61, 2.49, 17.37], [-4.31, 0.0, 19.13], [-6.46, 1.24, 20.98], [-8.61, 2.49, 22.82], [-6.46, 3.73, 24.58], [-6.46, 1.24, 27.69], [-8.61, 2.49, 29.44], [-8.65, -0.04, 31.35], [-6.5, 1.29, 33.02], [-8.55, 2.45, 34.95], [-4.3, 0.0, 7.06], [-2.15, 1.25, 8.82], [-4.3, 2.49, 10.67], [-0.0, 0.0, 12.51], [-2.15, 1.24, 14.27], [-4.31, 2.49, 17.37], [-0.0, 0.0, 19.13], [-2.15, 1.24, 20.98], [-4.31, 2.49, 22.82], [-2.15, 3.73, 24.58], [-2.15, 1.24, 27.69], [-4.31, 2.49, 29.44], [-4.31, -0.0, 31.25], [-2.11, 1.25, 33.02], [-4.28, 2.43, 34.82], [-6.45, 3.73, 7.06], [-4.3, 4.98, 8.82], [-6.45, 6.22, 10.67], [-2.15, 3.73, 12.51], [-4.31, 4.97, 14.27], [-6.46, 6.22, 17.37], [-2.15, 3.73, 19.13], [-4.31, 4.97, 20.98], [-6.46, 6.22, 22.82], [-4.31, 7.46, 24.58], [-4.31, 4.97, 27.69], [-6.46, 6.22, 29.44], [-6.41, 3.82, 31.35], [-4.26, 5.01, 33.16], [-6.48, 6.3, 34.95], [-10.76, 3.73, 7.06], [-8.61, 4.98, 8.82], [-8.61, -4.97, 10.67], [-6.46, 3.73, 12.51], [-8.61, 4.97, 14.27], [-8.61, -4.97, 17.37], [-6.46, 3.73, 19.13], [-8.61, 4.97, 20.98], [-8.61, -4.97, 22.82], [-6.46, -3.73, 24.58], [-8.61, 4.97, 27.69], [-8.61, -4.97, 29.44], [-10.72, 3.63, 31.36], [-8.63, 4.97, 33.19], [-8.69, -5.02, 34.95], [-2.14, 3.73, 7.06], [-8.61, -2.48, 8.82], [-2.15, 6.22, 10.67], [-6.46, -3.73, 12.51], [-8.61, -2.49, 14.27], [-2.15, 6.22, 17.37], [-6.46, -3.73, 19.13], [-8.61, -2.49, 20.98], [-2.15, 6.22, 22.82], [-8.61, -0.0, 24.58], [-8.61, -2.49, 27.69], [-2.15, 6.22, 29.44], [-2.18, 3.77, 31.35], [-8.69, -2.46, 33.16], [-2.16, 6.21, 35.23], [-4.3, 7.46, 7.06], [-2.15, 8.71, 8.82], [-2.15, -1.24, 10.67], [-8.61, 0.0, 12.51], [-2.15, 8.7, 14.27], [-2.15, -1.24, 17.37], [-8.61, 0.0, 19.13], [-2.15, 8.7, 20.98], [-2.15, -1.24, 22.82], [-0.0, -0.0, 24.58], [-2.15, 8.7, 27.69], [-2.15, -1.24, 29.44], [-4.27, 7.46, 31.34], [-2.16, 8.63, 33.16], [-2.23, -1.24, 34.81], [-7.8, -4.23, 48.93], [-1.95, 0.16, 48.93], [-3.23, 4.08, 48.94], [-2.17, 6.22, 48.65], [-1.46, 2.49, 48.65], [-4.21, 6.13, 47.27], [-3.38, 1.81, 47.26], [-1.07, 4.49, 47.27], [-5.04, 3.73, 47.4], [-7.77, -4.13, 45.6], [-1.88, 0.08, 45.61], [-3.33, 4.06, 45.6], [-2.17, 6.22, 45.55], [-1.45, 2.49, 45.54], [-4.19, 6.18, 43.92], [-3.35, 1.77, 43.92], [-1.13, 4.49, 43.92], [-5.04, 3.73, 43.92], [-7.77, -4.14, 42.23], [-1.88, 0.08, 42.23], [-3.32, 4.06, 42.23], [-2.17, 6.22, 42.23], [-1.45, 2.49, 42.23], [-4.19, 6.18, 40.56], [-3.33, 1.81, 40.57], [-1.13, 4.5, 40.56], [-5.02, 3.75, 40.56], [-7.79, -4.16, 38.91], [-1.88, 0.1, 38.96], [-3.28, 4.09, 38.84], [-2.17, 6.22, 38.74], [-1.46, 2.5, 38.8], [-4.27, 6.07, 37.16], [-3.39, 1.77, 37.31], [-0.99, 4.46, 37.16], [-5.07, 3.7, 37.23], [-5.65, 1.98, 48.93], [-8.41, -1.08, 48.93], [-9.69, 2.84, 48.94], [-8.63, 4.97, 48.65], [-7.91, 1.25, 48.65], [-8.52, -6.3, 47.27], [-9.84, 0.57, 47.26], [-7.53, 3.25, 47.27], [-2.89, 9.95, 47.4], [-5.62, 2.08, 45.6], [-8.34, -1.16, 45.61], [-9.79, 2.82, 45.6], [-8.63, 4.98, 45.55], [-7.91, 1.24, 45.54], [-8.49, -6.25, 43.92], [-9.81, 0.52, 43.92], [-7.59, 3.25, 43.92], [-2.89, 9.95, 43.92], [-5.61, 2.08, 42.23], [-8.34, -1.16, 42.23], [-9.78, 2.82, 42.23], [-8.63, 4.97, 42.23], [-7.91, 1.24, 42.23], [-8.48, -6.26, 40.58], [-9.82, 0.52, 40.55], [-7.58, 3.27, 40.57], [-2.88, 9.91, 40.56], [-5.62, 2.06, 38.95], [-8.38, -1.14, 38.83], [-9.75, 2.82, 38.91], [-8.63, 4.98, 38.79], [-7.91, 1.24, 38.8], [-8.55, -6.33, 37.3], [-9.84, 0.67, 37.16], [-7.49, 3.25, 37.3], [-2.9, 10.0, 37.23], [-3.49, 8.2, 48.93], [-6.25, 5.13, 48.93], [-5.38, -2.14, 48.94], [-4.32, 0.0, 48.65], [-5.76, 7.46, 48.65], [-6.36, -0.09, 47.27], [-5.54, -4.4, 47.26], [-3.23, -1.72, 47.27], [-7.19, -2.48, 47.4], [-3.46, 8.3, 45.6], [-6.18, 5.05, 45.61], [-5.48, -2.16, 45.6], [-4.32, 0.0, 45.55], [-5.76, 7.46, 45.54], [-6.34, -0.04, 43.92], [-5.51, -4.45, 43.92], [-3.28, -1.72, 43.92], [-7.19, -2.48, 43.92], [-3.46, 8.3, 42.23], [-6.19, 5.05, 42.23], [-5.48, -2.15, 42.23], [-4.32, 0.0, 42.23], [-5.76, 7.46, 42.23], [-6.39, -0.04, 40.57], [-5.52, -4.46, 40.57], [-3.25, -1.76, 40.57], [-7.22, -2.47, 40.56], [-3.46, 8.24, 38.82], [-6.19, 5.08, 38.9], [-5.46, -2.16, 38.95], [-4.32, 0.0, 38.84], [-5.75, 7.46, 38.78], [-6.31, -0.09, 37.31], [-5.55, -4.37, 37.3], [-3.26, -1.66, 37.3], [-7.16, -2.5, 37.23]], "relaxed_positions_A": [[-6.45, -3.72, 7.06], [-4.3, -2.48, 8.82], [-6.45, -1.24, 10.67], [-4.31, 7.46, 12.51], [-4.31, -2.49, 14.27], [-6.46, -1.24, 17.37], [-4.31, 7.46, 19.13], [-4.31, -2.49, 20.98], [-6.46, -1.24, 22.82], [-4.31, 0.0, 24.58], [-4.31, -2.49, 27.69], [-6.46, -1.24, 29.44], [-6.54, -3.74, 31.28], [-4.37, -2.54, 33.03], [-6.43, -1.14, 34.81], [-8.6, 0.0, 7.06], [-6.45, 1.25, 8.82], [-8.61, 2.49, 10.67], [-4.31, 0.0, 12.51], [-6.46, 1.24, 14.27], [-8.61, 2.49, 17.37], [-4.31, 0.0, 19.13], [-6.46, 1.24, 20.98], [-8.61, 2.49, 22.82], [-6.46, 3.73, 24.58], [-6.46, 1.24, 27.69], [-8.61, 2.49, 29.44], [-8.65, -0.04, 31.35], [-6.49, 1.32, 33.04], [-8.54, 2.47, 34.98], [-4.3, 0.0, 7.06], [-2.15, 1.25, 8.82], [-4.3, 2.49, 10.67], [0.0, 0.0, 12.51], [-2.15, 1.24, 14.27], [-4.31, 2.49, 17.37], [0.0, 0.0, 19.13], [-2.15, 1.24, 20.98], [-4.31, 2.49, 22.82], [-2.15, 3.73, 24.58], [-2.15, 1.24, 27.69], [-4.31, 2.49, 29.44], [-4.31, 0.0, 31.21], [-2.08, 1.23, 33.03], [-4.24, 2.4, 34.81], [-6.45, 3.73, 7.06], [-4.3, 4.98, 8.82], [-6.45, 6.22, 10.67], [-2.15, 3.73, 12.51], [-4.31, 4.97, 14.27], [-6.46, 6.22, 17.37], [-2.15, 3.73, 19.13], [-4.31, 4.97, 20.98], [-6.46, 6.22, 22.82], [-4.31, 7.46, 24.58], [-4.31, 4.97, 27.69], [-6.46, 6.22, 29.44], [-6.43, 3.81, 31.29], [-4.25, 5.0, 33.17], [-6.48, 6.3, 34.97], [-10.76, 3.73, 7.06], [-8.61, 4.98, 8.82], [-8.61, -4.97, 10.67], [-6.46, 3.73, 12.51], [-8.61, 4.97, 14.27], [-8.61, -4.97, 17.37], [-6.46, 3.73, 19.13], [-8.61, 4.97, 20.98], [-8.61, -4.97, 22.82], [-6.46, -3.73, 24.58], [-8.61, 4.97, 27.69], [-8.61, -4.97, 29.44], [-10.71, 3.66, 31.28], [-8.62, 4.97, 33.2], [-8.67, -5.03, 34.98], [-2.14, 3.73, 7.06], [-8.61, -2.48, 8.82], [-2.15, 6.22, 10.67], [-6.46, -3.73, 12.51], [-8.61, -2.49, 14.27], [-2.15, 6.22, 17.37], [-6.46, -3.73, 19.13], [-8.61, -2.49, 20.98], [-2.15, 6.22, 22.82], [-8.61, 0.0, 24.58], [-8.61, -2.49, 27.69], [-2.15, 6.22, 29.44], [-2.16, 3.78, 31.34], [-8.66, -2.45, 33.17], [-2.15, 6.22, 35.25], [-4.3, 7.46, 7.06], [-2.15, 8.71, 8.82], [-2.15, -1.24, 10.67], [-8.61, 0.0, 12.51], [-2.15, 8.7, 14.27], [-2.15, -1.24, 17.37], [-8.61, 0.0, 19.13], [-2.15, 8.7, 20.98], [-2.15, -1.24, 22.82], [0.0, 0.0, 24.58], [-2.15, 8.7, 27.69], [-2.15, -1.24, 29.44], [-4.27, 7.44, 31.35], [-2.16, 8.65, 33.17], [-2.26, -1.26, 34.81], [-7.8, -4.23, 49.02], [-1.95, 0.16, 49.02], [-3.22, 4.08, 49.02], [-2.17, 6.22, 48.73], [-1.45, 2.49, 48.73], [-4.21, 6.13, 47.35], [-3.38, 1.81, 47.35], [-1.07, 4.5, 47.35], [-5.04, 3.73, 47.49], [-7.77, -4.13, 45.69], [-1.87, 0.08, 45.69], [-3.32, 4.06, 45.69], [-2.17, 6.22, 45.63], [-1.45, 2.49, 45.62], [-4.18, 6.18, 44.01], [-3.35, 1.77, 44.01], [-1.12, 4.49, 44.01], [-5.04, 3.73, 44.01], [-7.76, -4.13, 42.32], [-1.88, 0.08, 42.32], [-3.32, 4.06, 42.32], [-2.17, 6.22, 42.32], [-1.45, 2.49, 42.32], [-4.19, 6.17, 40.66], [-3.34, 1.81, 40.67], [-1.12, 4.49, 40.66], [-5.03, 3.75, 40.63], [-7.8, -4.17, 38.97], [-1.89, 0.11, 39.02], [-3.28, 4.09, 38.95], [-2.17, 6.22, 38.86], [-1.47, 2.49, 38.84], [-4.24, 6.06, 37.25], [-3.42, 1.81, 37.37], [-1.0, 4.5, 37.25], [-5.06, 3.71, 37.32], [-5.64, 1.98, 49.02], [-8.4, -1.08, 49.02], [-9.68, 2.84, 49.02], [-8.63, 4.97, 48.73], [-7.91, 1.25, 48.73], [-8.51, -6.3, 47.35], [-9.84, 0.57, 47.35], [-7.53, 3.25, 47.35], [-2.89, 9.95, 47.49], [-5.61, 2.08, 45.69], [-8.33, -1.16, 45.69], [-9.78, 2.82, 45.69], [-8.63, 4.98, 45.63], [-7.91, 1.25, 45.62], [-8.49, -6.25, 44.01], [-9.81, 0.52, 44.01], [-7.58, 3.25, 44.01], [-2.89, 9.95, 44.01], [-5.61, 2.08, 42.32], [-8.34, -1.16, 42.32], [-9.78, 2.82, 42.32], [-8.63, 4.97, 42.32], [-7.91, 1.25, 42.32], [-8.48, -6.27, 40.66], [-9.81, 0.54, 40.66], [-7.57, 3.28, 40.66], [-2.88, 9.93, 40.63], [-5.63, 2.05, 39.02], [-8.38, -1.14, 38.95], [-9.74, 2.81, 38.98], [-8.63, 4.98, 38.85], [-7.91, 1.23, 38.85], [-8.55, -6.36, 37.35], [-9.87, 0.64, 37.26], [-7.47, 3.26, 37.35], [-2.89, 9.98, 37.32], [-3.49, 8.2, 49.02], [-6.25, 5.13, 49.02], [-5.38, -2.14, 49.02], [-4.32, 0.0, 48.73], [-5.76, 7.46, 48.73], [-6.36, -0.08, 47.35], [-5.53, -4.4, 47.35], [-3.23, -1.72, 47.35], [-7.19, -2.48, 47.49], [-3.46, 8.3, 45.69], [-6.18, 5.05, 45.69], [-5.48, -2.15, 45.69], [-4.32, 0.0, 45.63], [-5.76, 7.46, 45.62], [-6.34, -0.04, 44.01], [-5.5, -4.45, 44.01], [-3.28, -1.72, 44.01], [-7.19, -2.48, 44.01], [-3.46, 8.3, 42.32], [-6.18, 5.05, 42.32], [-5.47, -2.15, 42.32], [-4.32, 0.0, 42.32], [-5.76, 7.46, 42.32], [-6.37, -0.06, 40.66], [-5.53, -4.45, 40.66], [-3.25, -1.75, 40.67], [-7.21, -2.49, 40.63], [-3.46, 8.24, 38.94], [-6.19, 5.11, 38.97], [-5.44, -2.16, 39.01], [-4.32, 0.0, 38.9], [-5.74, 7.48, 38.84], [-6.34, -0.12, 37.38], [-5.56, -4.36, 37.34], [-3.21, -1.68, 37.37], [-7.16, -2.49, 37.32]], "largest_force_eV_per_A": 0.02}, "notes_on_the_results": {"warnings": ["Spin–orbit coupling may close or invert Bi₂Te₂Se's gap, so its edges may be out by a few tenths of an eV.", "The Fermi level has reached r²SCAN's own conduction band, whose carriers hold it back, so the barriers are less sure. The edges are read just behind the relaxed atoms.", "The comparison with measurements had no search of the whole zone, and took every spin–orbit shift from r²SCAN, so it doesn't test how the edges of Bi₂Te₂Se are found here."], "why_null": "Values of electron_barrier_eV, hole_barrier_eV, interface_dipole_eV and other_endings that aren't known to be sound are left out."}, "run_times": ["structure search with the learned potential PET-MAD and D3 (213 atoms): 199 s on 16 vCPUs (Intel Xeon).", "r²SCAN+rVV10 potentials and edges of a bulk crystal in our DFT code (5 atoms): 8 s on 16 vCPUs (AMD EPYC).", "HSE06 band edges of a bulk crystal in our DFT code (5 atoms): 10 s on 16 vCPUs (AMD EPYC).", "r²SCAN+rVV10 relaxation of a slab in our DFT code, 5 runs (105 to 213 atoms): 102 to 1,389 s each on 16 vCPUs (Intel Xeon).", "r²SCAN+rVV10 single point of a slab in our DFT code, 2 runs (213 atoms): 554 to 764 s each on 60 vCPUs (AMD EPYC, Intel Xeon).", "r²SCAN+rVV10 single point of a slab in our DFT code, 3 runs (105 to 108 atoms): 122 to 328 s each on 16 vCPUs (Intel Xeon).", "HSE06 band edges of Bi₂Te₂Se, at listed points and over the zone, in our DFT code (5 atoms): 17 s on 16 vCPUs (Intel Xeon).", "HSE06 band edges of Bi₂Te₂Se over the zone, without and with spin–orbit coupling, each started from r²SCAN, in our DFT code (5 atoms): 172 s on 16 vCPUs (Intel Xeon)."]}